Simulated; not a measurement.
{"capacitor": "A film of wurtzite AlN (0001), 8 cation planes thick, at the polar bulk's lattice, between Pd(111) electrodes", "model": "It's a periodic stack at 0 K, which starts as one domain with abrupt, coherent interfaces, though the search may move their outermost anions. One slab of the electrode joins the film's top to the next image's bottom, which shorts the capacitor. The cell's area is 25.0 Å², each plane has 3 of the film's cations, and the electrodes are strained onto it. Unless a change is named, the film starts stoichiometric, in whole bilayers. Polarisation is counted from the flat, layered form's, so it points to the metal-polar face.", "method": "Plane-wave PAW DFT in VASP 6.6.1 at 520 eV, with 6 irreducible k-points, Gaussian smearing of 0.15 eV and no spin. For each face the learned potential PET-MAD proposed structures, from a basin-hopping search of the registry and the outermost atoms' places, at one orientation of the electrode. Where it found several low ones, they were ranked by three DFT steps each, in a film of 6 cation planes whose middle was held as in the bulk. The whole stack's atoms and its third cell vector were then relaxed in r²SCAN+rVV10, with PET-MAD proposing the steps. Every other method is a single point on that structure. A barrier is the distance from the Fermi level to the film's band edge, extrapolated to its outermost cations along the straight line of the electrostatic potential at its middle's atoms, whose slope is the field. In a polar (001) fluorite that line is fitted with a tail from each face, which falls to 31% a plane, so its field is the one that the middle would have without the faces' distortions. r²SCAN+rVV10's edges are those of a crystal that repeats the film's middle, on a Γ-centred mesh and without spin–orbit coupling. Each other method's edges are those, moved by its difference from r²SCAN+rVV10 in the bulk. r²SCAN+rVV10, PBEsol, LDA and RPBE, whose gaps are too small, are each self-consistent in the whole stack, as is TASK, whose gap is wider. The values with HSE06's edges keep r²SCAN+rVV10's potential and Fermi level in the stack. Here HSE06 is also self-consistent in the whole stack, electrode included, on a coarser mesh of 2 irreducible k-points. Its difference from r²SCAN+rVV10 on that mesh is added to r²SCAN+rVV10's values on the usual one. A hybrid isn't reliable in metals, so neither HSE06 value is a reference for the other. As a second code, Quantum ESPRESSO 7.5 repeats PBEsol on the same structure and k-points, with PseudoDojo's norm-conserving pseudopotentials at 84 Ry.", "known_errors": "These ideal interfaces miss our marks against measured ones, which are rough, oxidised and full of defects. Our 52 barriers with HSE06's edges are a mean of 0.6 eV (28%) off, counting three that we couldn't calculate as wholly wrong, and their changes between electrodes 0.47 eV (94%), with 71% of signs right. In GaN the Fermi level always came out too near the valence band, by up to 1.2 eV. In our own tests, HSE06 in the whole stack differed from its edges alone by a mean of 0.15 eV, and by up to 0.7 (25%). An electrode twice as thick moved two stacks' barriers by up to 0.07 eV (3%), and Quantum ESPRESSO matched VASP's PBEsol barriers to a mean of 0.01 eV (under 1%). Faces of nearly the same energy can have very different barriers, and the search can miss a lower one. Between HfO₂, Hf₀.₅Zr₀.₅O₂ and ZrO₂ on one electrode, beyond the usual shift between those films, 30% of the barriers differed by over 0.25 eV (14% of their mean), and the worst by 2.5 eV, which can reverse the change on switching. So such a difference may come from the face that was found, and not from the film or electrode.", "numerical_checks": "The relaxation took 4 DFT points, and left a largest force of 0.013 eV/Å. A single point with spin ended with moments of up to 0.35 µB, on Pd, and an energy 0.062 eV a cell lower. A finer k-mesh moves PBEsol's barriers by up to 0.023 eV (0.6% of its gap), and the voltage across the film from -0.357 to -0.345 V (by 3%). Spin moves r²SCAN+rVV10's barriers by up to 0.009 eV (0.2% of its gap), and the voltage across the film from -0.372 to -0.381 V (by 3%).", "the_film's_bulk": {"lattice": "stress-free", "atoms_in_its_cell": 4, "that_cell's_r²SCAN+rVV10_edges_A": [3.101, 3.101, 4.968], "angles_deg": [90.0, 90.0, 120.0], "gaps_eV": {"r²SCAN+rVV10": 4.93, "PBEsol": 4.22, "LDA": 4.32, "RPBE": 4.34, "TASK": 6.01, "HSE06": 5.67}, "the_polar_phase's_r²SCAN+rVV10_polarisation_across_the_film_uC_per_cm2": 135.2, "its_PBEsol_optical_permittivity": 4.7}, "the_electrodes": {"crystal": "fcc Pd", "face": "Pd(111)", "r²SCAN+rVV10_bulk_a_b_c_A": [3.899, 3.899, 3.899], "principal_strains_to_fit_the_film_percent": [-2.6, -2.6], "atomic_planes": 5, "atoms_in_its_first_plane": {"Pd": 4}}, "outcome_polarised_upwards": "It stays polar, with 99% of the bulk's polarisation across its middle.", "barriers_at_the_bottom_and_top_eV": {"HSE06's edges on r²SCAN+rVV10's line-up": {"for_electrons": [3.7, 3.33], "for_holes": [1.96, 2.33]}, "r²SCAN+rVV10": {"for_electrons": [3.61, 3.23], "for_holes": [1.31, 1.68]}, "PBEsol": {"for_electrons": [3.09, 2.73], "for_holes": [1.12, 1.48]}, "LDA": {"for_electrons": [3.21, 2.83], "for_holes": [1.1, 1.48]}, "RPBE": {"for_electrons": [3.16, 2.8], "for_holes": [1.17, 1.53]}, "TASK": {"for_electrons": [4.53, 4.1], "for_holes": [1.47, 1.9]}, "HSE06 in the whole stack": {"for_electrons": [3.94, 3.5], "for_holes": [1.72, 2.16]}, "PBEsol in Quantum ESPRESSO": {"for_electrons": [3.08, 2.73], "for_holes": [1.11, 1.47]}}, "upward_field_in_the_film_MV_per_cm": {"r²SCAN+rVV10": -2.1, "PBEsol": -2.0, "LDA": -2.2, "RPBE": -2.1, "TASK": -2.5, "HSE06 in the whole stack": -2.5, "PBEsol in Quantum ESPRESSO": -2.0}, "barriers_on_the_coarser_mesh_eV": {"r²SCAN+rVV10": {"for_electrons": [3.57, 3.18], "for_holes": [1.34, 1.74]}, "HSE06": {"for_electrons": [3.91, 3.45], "for_holes": [1.75, 2.21]}}, "run_times": ["search for an interface's structure with the learned potential PET-MAD, 2 runs (44 atoms): 213 to 258 s each on 32 vCPUs (AMD EPYC, Intel Xeon).", "first relaxation of a capacitor with the learned potential PET-MAD, 5 runs (56 to 68 atoms): 10 to 21 s each on 8 vCPUs (AMD EPYC).", "PBEsol single points of a capacitor, and of a crystal that repeats its film's middle, in Quantum ESPRESSO (68 atoms): 1,060 s on 32 vCPUs (AMD EPYC)."]}